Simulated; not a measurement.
{"formula": "Ti4Mn3Au", "space_group": "P4/mmm", "property": "magnetocrystalline anisotropy and orbital moments", "method": {"name": "r²SCAN with spin–orbit coupling, in the projected form, by second variation, summed by tetrahedra", "program": "dft", "known_error": "On 20 ferromagnetic metals in our tests, given their measured structures and orders, it had the measured easy direction for 16 and the anisotropy constant within a factor of two for 10, but another order can reverse its sign. r²SCAN has no unique form for spins that can tilt. On 60 random magnets with small cells, in the DFT code but with smearing, older PAW data and coarser k-meshes, the spin–orbit part in its multicollinear form, which we trust less, differed from the projected form's by a median of 21%, and had the other sign for 6. In the projected form, second variation came within 10% of self-consistent runs for 56 of the 58 of those that had both."}, "notes": ["With so heavy an element, second variation can be a third off a self-consistent result.", "The anisotropy is for 0 K, and includes the dipolar energy. We haven't tested the orbital moments against measurements.", "An element's sites are numbered as they come in the structure.", "The remaining notes are on the crystal's structure and ground state.", "r²SCAN can give a metal moments that are too large, or that the real one lacks, and can choose the wrong order."], "caution": "Some of these results are doubtful; see the notes after them.", "structure": {"cell": {"a": 3.021, "c": 12.671}, "sites": [["Ti", "2g", 0, 0, 0.1282], ["Ti", "2g", 0, 0, 0.3523], ["Mn", "1c", 0.5, 0.5, 0], ["Mn", "2h", 0.5, 0.5, 0.2444], ["Au", "1d", 0.5, 0.5, 0.5]], "relaxed_in": "r²SCAN", "starting_structure": "a guess, made by putting other elements into another crystal's structure, and relaxing or resizing it with learned potentials"}, "values": {"anisotropy_constant_MJ_per_m3": 0.19, "anisotropy_energy_meV_per_magnetic_atom": 0.045, "easy_axis": "c", "direction_is_clear_of_the_k_point_error": false, "spin_magnetisation_T": 0.17, "orbital_moments_μB": {"spins along c": {"Ti1": -0.012, "Ti2": -0.001, "Mn1": 0.008, "Mn2": 0.007, "Au": -0.001}, "spins along [110]": {"Ti1": -0.007, "Ti2": -0.006, "Mn1": 0.014, "Mn2": 0.005, "Au": 0.007}}}, "ground_state": {"method": "r²SCAN", "program": "dft", "energy_above_hull_meV_per_atom": null, "magnetic_order": "ferrimagnetic"}, "notes_on_the_results": {"notes": ["Spin–orbit coupling is added to the collinear state by second variation. In r²SCAN the spin moments within atomic spheres are Ti1 −0.70, Ti2 −0.29, Mn1 2.91, Mn2 0.74 μB. The magnetic atoms are taken to be those of Mn1 and Mn2.", "The easy axis comes out as c. Spins at right angles to it, along [110], cost 0.045 meV per magnetic atom more, so K = 0.186 MJ/m³, to within about 0.104 from the k-points and how they are summed. K is too near its error, so which direction is easier isn't settled.", "In meV per magnetic atom, the energy along [110] less that along c is made of +0.0157 from spin–orbit coupling in second variation with smearing, +0.0454 from removing the smearing and −0.0163 from the dipolar fields between the atoms (without a sample's shape). Half the change in each element's spin–orbit energy is Ti +0.0170, Mn +0.0011, Au −0.0210. That splits what two elements cause together equally between them, and would add up to the first part if second order were exact. Here the shares add up to −0.0029, which is far from it, so they are at best a rough guide to which element causes the anisotropy.", "Orbital moments are means over a site's atoms, projected on orthogonalised (Löwdin) atomic orbitals, in second variation, and positive where parallel to the atom's spin.", "The anisotropy field 2|K|/M would be 2.83 T and the hardness 2.93, but no field, magnetic hardness or energy product is given as a value, since K's sign isn't settled.", "The dipolar part is summed over the spin density of the run without spin–orbit coupling. It leaves out each atom's field on itself, taking an atom to be all the points that lie nearest to it.", "In its projected form, r²SCAN sees the spin density only along the direction that is being tested, so a tilt of the spins away from that direction has no exchange field.", "By the DFT code's own check, second variation's spin–orbit part may be off even in sign, through terms of higher order in the coupling or too coarse a k-mesh.", "The finest k-mesh has 7,776 points. The directions' energies are summed on it by tetrahedra, which have no smearing but converge more slowly with the k-mesh. The density, the spin and orbital moments and the elements' shares have a Gaussian smearing of 0.1 eV. The PAW data and the cutoff, of 528 eV, are the defaults of the DFT code.", "The remaining notes are on the crystal's structure and ground state.", "The energy above the hull isn't given."]}, "run_times": {"this_property": ["r²SCAN single point (8 atoms, 288 k-points, spin-polarised): 19 s on 4 vCPUs (Intel Xeon).", "NumPy and SciPy, dipolar sum over the spin density: 3 s on 4 vCPUs (Intel Xeon).", "r²SCAN single point with force-theorem magnetic anisotropy, continued from the converged state, 2 runs (8 atoms, 288 k-points, spin-polarised): 2.2 min (2,304-point k-mesh for the non-self-consistent bands) and 3.6 min (7,776-point k-mesh for the non-self-consistent bands) on 4 vCPUs (Intel Xeon).", "Together these used 25 vCPU-minutes."]}}